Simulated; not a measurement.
{"series": "Reactions of SnH2(CH3)2 in the gas: exchange at Sn–CH3", "what_changes": "the other molecule", "about": "These values are gathered from the members' own records, and the series may have further members that aren't given here. A pair of members is compared in the methods that have both. The methods disagree on it if two put it in opposite orders, each by more than any stated margin, and it's otherwise too close to tell if one is within that margin. Signs are counted likewise. A percentage is null where the mean size is within the margin. Agreement between methods doesn't show that they're right.", "quantities": [{"quantity": "the reaction's enthalpy at 298 K, in kJ/mol", "methods_and_checks": ["Single points in def2-TZVPD in PySCF, on ωB97X-D3(BJ) structures (or in a few cases ωB97X-V's) that the learned potential OrbMol-v2 proposed, with harmonic thermal terms. Each is one reaction of free molecules in the gas, which was listed by rule, and the pair may react faster in another way. Against measurements on small molecules, ωB97M-V missed three of our five marks. Its reaction enthalpies are off by 7 kJ/mol on average (8%) in 27 cases with no transition metal, which passed, and by 20 (24%) in 14 with one, which missed. Its 16 rates of abstraction are off threefold on average, which passed. Its 12 other rates are off twentyfold, and their changes between like cases by 106%, which missed. The worst are its only two of transition metals: Ti(NMe2)4 with NH3 is ten million times too slow, for no known reason, and Fe(CO)4 with H2, which changes spin, 20,000 times too fast. Its 20 activation energies are off by 7 kJ/mol (42%), which missed. In that order CCSD(T), which lacks that Ti case, is off by 6%, 16%, elevenfold, eightfold and 21%. Four more cases have no calculated rate. Nearly all the rates are of silanes and germanes, and none is of Mo, W, Ru, Rh or Ir, nor of an exchange between centres, a silylation, an addition to an oxo or a transfer of O."], "members": [{"member": "SnH2(CH3)2 + AlH3 → SnH3(CH3) + AlH2(CH3)", "ωB97M-V": -22.3, "PW6B95-D3(BJ)": -22.2, "PBE0-D3(BJ)": -22.7, "r²SCAN-D4": -24.9}, {"member": "SnH2(CH3)2 + BH3 → SnH3(CH3) + BH2CH3", "ωB97M-V": -34.1, "PW6B95-D3(BJ)": -35.0, "PBE0-D3(BJ)": -36.9, "r²SCAN-D4": -37.5}, {"member": "SnH2(CH3)2 + H2 → SnH3(CH3) + CH4", "ωB97M-V": -35.3, "PW6B95-D3(BJ)": -36.5, "PBE0-D3(BJ)": -36.0, "r²SCAN-D4": -34.3}, {"member": "SnH2(CH3)2 + SiH4 → SnH3(CH3) + SiH3CH3", "ωB97M-V": -18.6, "PW6B95-D3(BJ)": -17.9, "PBE0-D3(BJ)": -19.2, "r²SCAN-D4": -19.5}], "agreement": {"margin": 4.0, "all methods": {"on_each_member's_sign": {"agree": 4, "disagree": 0}, "on_each_pair's_order": {"agree": 4, "disagree": 0, "too_close_to_tell": 2}}, "PW6B95-D3(BJ) against ωB97M-V": {"on_each_member's_sign": {"agree": 4, "disagree": 0}, "on_each_pair's_order": {"agree": 4, "disagree": 0, "too_close_to_tell": 2}, "mean_difference": -0.325, "mean_absolute_difference_as_percent_of_the_mean_size": 2.6, "mean_absolute_difference_in_changes_between_members_as_percent_of_their_mean_size": 10.8}, "PBE0-D3(BJ) against ωB97M-V": {"on_each_member's_sign": {"agree": 4, "disagree": 0}, "on_each_pair's_order": {"agree": 4, "disagree": 0, "too_close_to_tell": 2}, "mean_difference": -1.12, "mean_absolute_difference_as_percent_of_the_mean_size": 4.1, "mean_absolute_difference_in_changes_between_members_as_percent_of_their_mean_size": 11.8}, "r²SCAN-D4 against ωB97M-V": {"on_each_member's_sign": {"agree": 4, "disagree": 0}, "on_each_pair's_order": {"agree": 4, "disagree": 0, "too_close_to_tell": 2}, "mean_difference": -1.47, "mean_absolute_difference_as_percent_of_the_mean_size": 7.2, "mean_absolute_difference_in_changes_between_members_as_percent_of_their_mean_size": 24.1}}}, {"quantity": "the enthalpy of the fastest path's highest saddle over the free reactants at 298 K, in kJ/mol", "methods_and_checks": ["Single points in def2-TZVPD in PySCF, on ωB97X-D3(BJ) structures (or in a few cases ωB97X-V's) that the learned potential OrbMol-v2 proposed, with harmonic thermal terms. Each is one reaction of free molecules in the gas, which was listed by rule, and the pair may react faster in another way. Against measurements on small molecules, ωB97M-V missed three of our five marks. Its reaction enthalpies are off by 7 kJ/mol on average (8%) in 27 cases with no transition metal, which passed, and by 20 (24%) in 14 with one, which missed. Its 16 rates of abstraction are off threefold on average, which passed. Its 12 other rates are off twentyfold, and their changes between like cases by 106%, which missed. The worst are its only two of transition metals: Ti(NMe2)4 with NH3 is ten million times too slow, for no known reason, and Fe(CO)4 with H2, which changes spin, 20,000 times too fast. Its 20 activation energies are off by 7 kJ/mol (42%), which missed. In that order CCSD(T), which lacks that Ti case, is off by 6%, 16%, elevenfold, eightfold and 21%. Four more cases have no calculated rate. Nearly all the rates are of silanes and germanes, and none is of Mo, W, Ru, Rh or Ir, nor of an exchange between centres, a silylation, an addition to an oxo or a transfer of O."], "members": [{"member": "SnH2(CH3)2 + AlH3 → SnH3(CH3) + AlH2(CH3)", "ωB97M-V": 34.4, "PW6B95-D3(BJ)": 23.3, "PBE0-D3(BJ)": 20.1, "r²SCAN-D4": 15.7}, {"member": "SnH2(CH3)2 + BH3 → SnH3(CH3) + BH2CH3", "ωB97M-V": 27.2, "PW6B95-D3(BJ)": 20.4, "PBE0-D3(BJ)": 14.5, "r²SCAN-D4": 16.2}, {"member": "SnH2(CH3)2 + H2 → SnH3(CH3) + CH4", "ωB97M-V": 280.2, "PW6B95-D3(BJ)": 274.6, "PBE0-D3(BJ)": 261.4, "r²SCAN-D4": 259.5}, {"member": "SnH2(CH3)2 + SiH4 → SnH3(CH3) + SiH3CH3", "ωB97M-V": 262.6, "PW6B95-D3(BJ)": 252.1, "PBE0-D3(BJ)": 248.4, "r²SCAN-D4": 250.4}], "agreement": {"margin": 4.0, "all methods": {"on_each_member's_sign": {"agree": 4, "disagree": 0}, "on_each_pair's_order": {"agree": 5, "disagree": 0, "too_close_to_tell": 1}}, "PW6B95-D3(BJ) against ωB97M-V": {"on_each_member's_sign": {"agree": 4, "disagree": 0}, "on_each_pair's_order": {"agree": 5, "disagree": 0, "too_close_to_tell": 1}, "mean_difference": -8.5, "mean_absolute_difference_as_percent_of_the_mean_size": 5.6, "mean_absolute_difference_in_changes_between_members_as_percent_of_their_mean_size": 2.0}, "PBE0-D3(BJ) against ωB97M-V": {"on_each_member's_sign": {"agree": 4, "disagree": 0}, "on_each_pair's_order": {"agree": 6, "disagree": 0}, "mean_difference": -15.0, "mean_absolute_difference_as_percent_of_the_mean_size": 9.9, "mean_absolute_difference_in_changes_between_members_as_percent_of_their_mean_size": 1.9}, "r²SCAN-D4 against ωB97M-V": {"on_each_member's_sign": {"agree": 4, "disagree": 0}, "on_each_pair's_order": {"agree": 5, "disagree": 0, "too_close_to_tell": 1}, "mean_difference": -15.7, "mean_absolute_difference_as_percent_of_the_mean_size": 10.4, "mean_absolute_difference_in_changes_between_members_as_percent_of_their_mean_size": 3.6}}}]}